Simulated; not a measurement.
{"formula": "Gd4Zr3O12", "space_group": "P1", "property": "effective masses", "method": {"name": "r²SCAN without spin–orbit coupling or phonons, as the bare bands' conductivity masses, averaged over each edge's carriers at 300 K", "program": "The DFT code and BoltzTraP2 26.3.1", "known_error": "We have no test on magnets or on bands as narrow as its electrons' and holes', whose masses depend strongly on the functional, and whose real carriers often hop as small polarons."}, "notes": ["A carrier's mass is the harmonic mean over directions.", "The distance to the next band is the least at one k-point, among the states within 0.1 eV of the edge.", "A density-of-states mass is that of one band with both spins which would hold as many carriers.", "Spin–orbit coupling on its heavy atoms can change the masses markedly.", "The moments are held in their order, which a real crystal may have lost at 300 K. Another order, even of nearly the same energy, can halve or double a heavy mass.", "Coordinates of k are in the reciprocal axes of the conventional cell.", "The remaining notes are on the crystal's structure and ground state.", "The gap in r²SCAN is typically 20 to 30% too narrow, by our tests.", "r²SCAN can choose the wrong magnetic order, or give one to a crystal that really has none."], "caution": "Some of these results are doubtful; see the notes after them.", "structure": {"cell": {"a": 6.436, "b": 6.451, "c": 6.45, "alpha": 98.64, "beta": 99.85, "gamma": 99.16}, "sites": [["Gd", "1a", 0, 0, 0], ["Gd", "1a", 0.0926, 0.558, 0.254], ["Gd", "1a", 0.5329, 0.3015, 0.1723], ["Gd", "1a", 0.6974, 0.8347, 0.4734], ["Zr", "1a", 0.2514, 0.0898, 0.5564], ["Zr", "1a", 0.3866, 0.6921, 0.8578], ["Zr", "1a", 0.7775, 0.3944, 0.7242], ["O", "1a", 0.0728, 0.6033, 0.895], ["O", "1a", 0.2147, 0.2568, 0.302], ["O", "1a", 0.322, 0.7774, 0.5518], ["O", "1a", 0.3385, 0.0048, 0.9349], ["O", "1a", 0.4441, 0.3763, 0.7714], ["O", "1a", 0.4631, 0.6404, 0.1716], ["O", "1a", 0.5698, 0.1387, 0.4783], ["O", "1a", 0.7074, 0.7452, 0.8079], ["O", "1a", 0.8141, 0.5067, 0.4468], ["O", "1a", 0.8194, 0.2851, 0.0212], ["O", "1a", 0.9794, 0.1396, 0.6794], ["O", "1a", 0.988, 0.8807, 0.3076]], "relaxed_in": "r²SCAN", "starting_structure": "a guess, made by putting other elements into another crystal's structure, and relaxing or resizing it with learned potentials"}, "values": {"electron_mass_mₑ": 3.1, "electron_masses_by_direction_mₑ": {"at 18° from a": 2.0, "at 37° from b": 2.9, "at 26° from the normal to the ab plane": 8.2}, "electron_density_of_states_mass_mₑ": 3.2, "effective_density_of_conduction_states_at_300_K_per_cm3": 1.4e+20, "conduction_bottom_at": "zone-boundary point k = (−0.5, 0.5, 0.5)", "distance_to_the_next_conduction_band_of_its_spin_eV": 0.17, "distance_to_the_conduction_bottom_of_the_other_spin_eV": 0.01, "hole_mass_mₑ": 8.9, "hole_masses_by_direction_mₑ": {"at 15° from a": 6.4, "at 7° from the normal to the ac plane": 8.2, "at 5° from c": 17}, "hole_density_of_states_mass_mₑ": 8.6, "effective_density_of_valence_states_at_300_K_per_cm3": 6.3e+20, "valence_top_at": "near k = (0, 0.25, −0.5)", "distance_to_the_next_valence_band_of_its_spin_eV": 0.06, "distance_to_the_valence_top_of_the_other_spin_eV": 0.02}, "ground_state": {"method": "r²SCAN", "program": "dft", "energy_above_hull_meV_per_atom": 10, "magnetic_order": "ferrimagnetic"}, "notes_on_the_results": {"notes": ["The conduction bottom may be gadolinium's empty 4f level, as it chiefly was in 13 of the 29 crystals with Gd and a gap over 4 eV whose edges we analysed. The electrons' masses then depend strongly on where that level falls, and in one repeat a second code's was nearly three times as heavy.", "The remaining notes are on the crystal's structure and ground state.", "The crystal lies 10 meV per atom above another structure of this formula, one built by analogy with a form of Y₄Zr₃O₁₂, in space group P-1.", "Its opposed Gd moments are equal, as in an antiferromagnet, and it counts as ferrimagnetic only because no symmetry relates their sites."]}, "run_times": {"this_property": ["r²SCAN single point with band energies, 6 runs (19 atoms, 168 k-points, spin-polarised): from 35 s (bands at 1 k-point) to 2.1 min (bands at 320 k-points) on 16 vCPUs (AMD EPYC), summing to 8.4 min.", "BoltzTraP2, band interpolation and Boltzmann transport (19 atoms, 19 bands, 395 irreducible k-points): 15 s on 4 vCPUs (AMD EPYC).", "Together these used 2.3 vCPU-hours."]}}